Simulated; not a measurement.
{"formula": "YMnGa4", "space_group": "Pmma", "property": "plasma frequency and Fermi velocity", "method": {"name": "r²SCAN", "program": "The DFT code and BoltzTraP2 26.3.1", "known_error": "In our tests on 28 metals, its plasma frequencies missed the measured ones by 13% in the median and were mostly too high, most of all in the magnets Fe and FeSn, at 1.7 and 2.6 times the measured."}, "notes": ["BoltzTraP2 interpolated the bands from 1092 irreducible k-points. The sums over the Fermi surface are at 300 K, without spin–orbit coupling. The plasma frequency is Drude's, unscreened. All electrons are taken to have one mean free path λ, which isn't calculated. Correlations that make electrons heavier are left out.", "These are the figures of the magnetic order that is given, and can change much with that order.", "The remaining notes are on the crystal's structure and ground state.", "r²SCAN can give a metal moments that are too large, or that the real one lacks, and can choose the wrong order."], "caution": "The crystal's structure or ground state is in some doubt; see the notes after the results.", "values": {"plasma_frequency_eV": 2.97, "rms_fermi_velocity_1e5_m_per_s": 4.15, "resistivity_times_mean_free_path_1e-16_ohm_m2": 24.9, "lowest_plasma_frequency_eV": 2.53, "highest_plasma_frequency_eV": 3.36, "resistivity_times_mean_free_path_along_best_axis_1e-16_ohm_m2": 19.5, "resistivity_times_mean_free_path_along_worst_axis_1e-16_ohm_m2": 35.4}, "structure": {"cell": {"a": 7.676, "b": 4.01, "c": 6.876}, "sites": [["Y", "2e", 0.25, 0, 0.3645], ["Mn", "2e", 0.25, 0, 0.7984], ["Ga", "2a", 0, 0, 0], ["Ga", "2f", 0.25, 0.5, 0.0449], ["Ga", "4j", 0.0669, 0.5, 0.6751]], "relaxed_in": "r²SCAN", "starting_structure": "a guess, made by putting other elements into a known structure and scaling its cell"}, "ground_state": {"method": "r²SCAN", "program": "dft", "energy_above_hull_meV_per_atom": 100, "magnetic_order": "antiferromagnetic"}, "notes_on_the_results": {"notes": ["The plasma frequency is 3.36 eV along b, 2.96 along a and 2.53 along c, with a root mean square of 2.97. On their own k-mesh, these sums have 0.34 states per eV and atom at the Fermi level.", "The resistivity times λ is 19.5 × 10⁻¹⁶ Ω m² along b, 24.3 along a and 35.4 along c, with a harmonic mean of 24.9.", "The remaining notes are on the crystal's structure and ground state.", "Another structure of this formula, one built by analogy with a form of YNiGa₄, in space group Cmcm, lies 24 meV per atom below the crystal."]}, "run_times": {"this_property": ["r²SCAN single point with band energies, 8 runs (12 atoms, 450 k-points, spin-polarised): from 54 s (bands at 180 k-points) to 1.9 min (bands at 440 k-points) on 16 vCPUs, summing to 11 min.", "BoltzTraP2, band interpolation and Boltzmann transport, 4 runs (12 atoms, 12 bands): from 4 s (75 irreducible k-points) to 9 s (1,092 irreducible k-points) on 4 vCPUs (AMD EPYC), summing to 22 s.", "Together these used 3.0 vCPU-hours."]}}